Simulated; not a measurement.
{"series": "Adsorption of OHx on Si₀.₅Ge₀.₅(100)-(2×1), with one H on each dimer atom, beyond DFT", "what_changes": "the number of H", "about": "These values are gathered from the members' own records, and the series may have further members that aren't given here. A pair of members is compared in the methods that have both. The methods disagree on it if two put it in opposite orders, each by more than any stated margin, and it's otherwise too close to tell if one is within that margin. Signs are counted likewise. A percentage is null where the mean size is within the margin. Agreement between methods doesn't show that they're right.", "quantities": [{"quantity": "adsorption energy, in eV", "methods_and_checks": ["Plane-wave PAW DFT, with one adsorbate in a periodic slab's cell. A learned potential proposed the poses, r²SCAN+rVV10 relaxed the best, and the other functionals took its lowest structure, which they relaxed again on metals and left as it was elsewhere, so another form may be lower in them. Each value is for the lowest structure found in which the adsorbate stays whole, counted from the clean slab and the free adsorbate, and is negative for binding. A member that reacted in every start, or in effect in its lowest structure, is missing. Reactions weren't searched for and no barrier was calculated, so a member with no remark on a lower product may be only metastable too. Members can also differ in their cell, as each one's coverage shows, and unlike surfaces in their slab's thickness and in how fully they're ended. The methods beyond DFT are single points on r²SCAN+rVV10's structures. The RPA takes the whole slab and PBEsol's orbitals, and rSE adds renormalised single excitations. A CCSD(T)-corrected value is RPA+rSE's on the slab, or failing that r²SCAN+rVV10's, plus CCSD(T)'s difference from it on a capped cluster."], "members": [{"member": "O", "note": "0.8 per nm²; O bonded to the surface's Si at 1.64 Å, with 1 Si–Si bond of the slab opened; in r²SCAN+rVV10 its class is unchecked against measurements; in RPA+rSE its class is unchecked against measurements", "RPA+rSE": -6.32, "RPA": -5.99, "r²SCAN+rVV10": -6.43, "rev-vdW-DF2": -6.52, "RPBE-D3": -6.0, "HSE06-D3": -6.18, "ωB97M-V": -6.48}, {"member": "H2O", "note": "0.8 per nm²; no bond to the surface; in r²SCAN+rVV10 its class is unchecked against measurements; in RPA+rSE its class is unchecked against measurements", "RPA+rSE": -0.26, "RPA": -0.16, "r²SCAN+rVV10": -0.26, "rev-vdW-DF2": -0.22, "RPBE-D3": -0.2, "HSE06-D3": -0.24, "ωB97M-V": -0.27}], "agreement": {"margin": 0.05, "all methods": {"on_each_member's_sign": {"agree": 2, "disagree": 0}, "on_each_pair's_order": {"agree": 1, "disagree": 0}}, "RPA against RPA+rSE": {"on_each_member's_sign": {"agree": 2, "disagree": 0}, "on_each_pair's_order": {"agree": 1, "disagree": 0}, "mean_difference": 0.215, "mean_absolute_difference_as_percent_of_the_mean_size": 6.5, "mean_absolute_difference_in_changes_between_members_as_percent_of_their_mean_size": 3.8}, "r²SCAN+rVV10 against RPA+rSE": {"on_each_member's_sign": {"agree": 2, "disagree": 0}, "on_each_pair's_order": {"agree": 1, "disagree": 0}, "mean_difference": -0.055, "mean_absolute_difference_as_percent_of_the_mean_size": 1.7, "mean_absolute_difference_in_changes_between_members_as_percent_of_their_mean_size": 1.8}, "rev-vdW-DF2 against RPA+rSE": {"on_each_member's_sign": {"agree": 2, "disagree": 0}, "on_each_pair's_order": {"agree": 1, "disagree": 0}, "mean_difference": -0.08, "mean_absolute_difference_as_percent_of_the_mean_size": 3.6, "mean_absolute_difference_in_changes_between_members_as_percent_of_their_mean_size": 4.0}, "RPBE-D3 against RPA+rSE": {"on_each_member's_sign": {"agree": 2, "disagree": 0}, "on_each_pair's_order": {"agree": 1, "disagree": 0}, "mean_difference": 0.19, "mean_absolute_difference_as_percent_of_the_mean_size": 5.8, "mean_absolute_difference_in_changes_between_members_as_percent_of_their_mean_size": 4.3}, "HSE06-D3 against RPA+rSE": {"on_each_member's_sign": {"agree": 2, "disagree": 0}, "on_each_pair's_order": {"agree": 1, "disagree": 0}, "mean_difference": 0.08, "mean_absolute_difference_as_percent_of_the_mean_size": 2.4, "mean_absolute_difference_in_changes_between_members_as_percent_of_their_mean_size": 2.0}, "ωB97M-V against RPA+rSE": {"on_each_member's_sign": {"agree": 2, "disagree": 0}, "on_each_pair's_order": {"agree": 1, "disagree": 0}, "mean_difference": -0.085, "mean_absolute_difference_as_percent_of_the_mean_size": 2.6, "mean_absolute_difference_in_changes_between_members_as_percent_of_their_mean_size": 2.5}}}]}